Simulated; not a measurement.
{"series": "Ideal strengths of MnP-type PtSi", "what_changes": "the load", "about": "These values are gathered from the members' own records, and the series may have further members that aren't given here. A pair of members is compared in the methods that have both. The methods disagree on it if two put it in opposite orders, each by more than any stated margin, and it's otherwise too close to tell if one is within that margin. Signs are counted likewise. A percentage is null where the mean size is within the margin. Agreement between methods doesn't show that they're right.", "quantities": [{"quantity": "the peak stress, in GPa", "methods_and_checks": [{"for": ["tension along [0 0 1]", "tension along [0 1 0]", "tension along [1 0 0]"], "about": "The ideal strength is the first peak of the true stress against the engineering strain, along a path that keeps the cell's periodicity and the symmetry that the load leaves. It is an upper bound for a crystal with no defects, and real ones usually fail far below it. Each functional followed its own path in VASP 6.6.1 (a patched build). On the cases calculated so far, the main method missed its check against published measurements, most of them taken from abstracts or at second hand: the limit in tension should be at least the strength of the best whiskers, nanowires and sheets, and was 2.4 times that at the median of 31 axes. But it was over 10% below in 5, mostly fcc metals along [1 1 0], whose measurements are themselves doubtful. Over all, the order was right in 84% of the pairs whose measurements differ by over 30%."}, {"for": ["shear on (0 1 0) along [0 0 1]", "shear on (0 1 0) along [1 0 0]", "shear on (1 0 1) along [0 1 0]"], "about": "The ideal strength is the first peak of the true stress against the engineering strain, along a path that keeps the cell's periodicity and the symmetry that the load leaves. It is an upper bound for a crystal with no defects, and real ones usually fail far below it. Each functional followed its own path in VASP 6.6.1 (a patched build). On the cases calculated so far, the main method missed its check against published measurements, most of them taken from abstracts or at second hand: a crystal's lowest limit in shear differed from the stress at an indenter's first pop-in by 38% (1.9 GPa) at the median of 22 crystals, and was the higher in 12, and the order was right in 83% of the pairs whose measurements differ by over 30%."}], "members": [{"member": "tension along [0 0 1]", "note": "In r²SCAN this structure is unstable, or nearly so, even with no load: its lowest phonon is 0.87i THz at Γ, and its stiffness's least eigenvalue 54 GPa. So the values are those of a crystal that may distort only as far as its cell and symmetry allow. The real crystal is stable. ", "r2SCAN": 16.3, "PBEsol": 16.0, "RPBE": 14.2}, {"member": "tension along [0 1 0]", "note": "In r²SCAN this structure is unstable, or nearly so, even with no load: its lowest phonon is 0.87i THz at Γ, and its stiffness's least eigenvalue 54 GPa. So the values are those of a crystal that may distort only as far as its cell and symmetry allow. The real crystal is stable. ", "r2SCAN": 19.4, "PBEsol": 17.6, "RPBE": 16.1}, {"member": "tension along [1 0 0]", "note": "In r²SCAN this structure is unstable, or nearly so, even with no load: its lowest phonon is 0.87i THz at Γ, and its stiffness's least eigenvalue 54 GPa. So the values are those of a crystal that may distort only as far as its cell and symmetry allow. The real crystal is stable. ", "r2SCAN": 9.85, "PBEsol": 12.5, "RPBE": 8.52}, {"member": "shear on (0 1 0) along [0 0 1]", "note": "In r²SCAN this structure is unstable, or nearly so, even with no load: its lowest phonon is 0.87i THz at Γ, and its stiffness's least eigenvalue 54 GPa. So the values are those of a crystal that may distort only as far as its cell and symmetry allow. The real crystal is stable. ", "r2SCAN": 10.1, "PBEsol": 10.6, "RPBE": 8.39}, {"member": "shear on (0 1 0) along [1 0 0]", "note": "In r²SCAN this structure is unstable, or nearly so, even with no load: its lowest phonon is 0.87i THz at Γ, and its stiffness's least eigenvalue 54 GPa. So the values are those of a crystal that may distort only as far as its cell and symmetry allow. The peak is far out, so a distortion that the path forbids may well set in much earlier. In r²SCAN the structure changes abruptly, or the stress dips, just past 29.8% strain and 6.64 GPa, so its highest stress may be another form's. In RPBE the structure changes abruptly, or the stress dips, just past 30.6% strain and 5.8 GPa, so its highest stress may be another form's. The real crystal is stable. ", "PBEsol": 7.38, "RPBE": 6.38}, {"member": "shear on (1 0 1) along [0 1 0]", "note": "In r²SCAN this structure is unstable, or nearly so, even with no load: its lowest phonon is 0.87i THz at Γ, and its stiffness's least eigenvalue 54 GPa. So the values are those of a crystal that may distort only as far as its cell and symmetry allow. The real crystal is stable. ", "r2SCAN": 6.51, "PBEsol": 7.91, "RPBE": 5.61}]}, {"quantity": "the strain at the peak, in per cent", "methods_and_checks": [{"for": ["tension along [0 0 1]", "tension along [0 1 0]", "tension along [1 0 0]"], "about": "The ideal strength is the first peak of the true stress against the engineering strain, along a path that keeps the cell's periodicity and the symmetry that the load leaves. It is an upper bound for a crystal with no defects, and real ones usually fail far below it. Each functional followed its own path in VASP 6.6.1 (a patched build). On the cases calculated so far, the main method missed its check against published measurements, most of them taken from abstracts or at second hand: the limit in tension should be at least the strength of the best whiskers, nanowires and sheets, and was 2.4 times that at the median of 31 axes. But it was over 10% below in 5, mostly fcc metals along [1 1 0], whose measurements are themselves doubtful. Over all, the order was right in 84% of the pairs whose measurements differ by over 30%."}, {"for": ["shear on (0 1 0) along [0 0 1]", "shear on (0 1 0) along [1 0 0]", "shear on (1 0 1) along [0 1 0]"], "about": "The ideal strength is the first peak of the true stress against the engineering strain, along a path that keeps the cell's periodicity and the symmetry that the load leaves. It is an upper bound for a crystal with no defects, and real ones usually fail far below it. Each functional followed its own path in VASP 6.6.1 (a patched build). On the cases calculated so far, the main method missed its check against published measurements, most of them taken from abstracts or at second hand: a crystal's lowest limit in shear differed from the stress at an indenter's first pop-in by 38% (1.9 GPa) at the median of 22 crystals, and was the higher in 12, and the order was right in 83% of the pairs whose measurements differ by over 30%."}], "members": [{"member": "tension along [0 0 1]", "note": "In r²SCAN this structure is unstable, or nearly so, even with no load: its lowest phonon is 0.87i THz at Γ, and its stiffness's least eigenvalue 54 GPa. So the values are those of a crystal that may distort only as far as its cell and symmetry allow. The real crystal is stable. ", "r2SCAN": 12.5, "PBEsol": 13.8, "RPBE": 13.8}, {"member": "tension along [0 1 0]", "note": "In r²SCAN this structure is unstable, or nearly so, even with no load: its lowest phonon is 0.87i THz at Γ, and its stiffness's least eigenvalue 54 GPa. So the values are those of a crystal that may distort only as far as its cell and symmetry allow. The real crystal is stable. ", "r2SCAN": 15.0, "PBEsol": 14.2, "RPBE": 15.0}, {"member": "tension along [1 0 0]", "note": "In r²SCAN this structure is unstable, or nearly so, even with no load: its lowest phonon is 0.87i THz at Γ, and its stiffness's least eigenvalue 54 GPa. So the values are those of a crystal that may distort only as far as its cell and symmetry allow. The real crystal is stable. ", "r2SCAN": 12.5, "PBEsol": 17.5, "RPBE": 12.5}, {"member": "shear on (0 1 0) along [0 0 1]", "note": "In r²SCAN this structure is unstable, or nearly so, even with no load: its lowest phonon is 0.87i THz at Γ, and its stiffness's least eigenvalue 54 GPa. So the values are those of a crystal that may distort only as far as its cell and symmetry allow. The real crystal is stable. ", "r2SCAN": 17.5, "PBEsol": 16.2, "RPBE": 15.8}, {"member": "shear on (0 1 0) along [1 0 0]", "note": "In r²SCAN this structure is unstable, or nearly so, even with no load: its lowest phonon is 0.87i THz at Γ, and its stiffness's least eigenvalue 54 GPa. So the values are those of a crystal that may distort only as far as its cell and symmetry allow. The peak is far out, so a distortion that the path forbids may well set in much earlier. In r²SCAN the structure changes abruptly, or the stress dips, just past 29.8% strain and 6.64 GPa, so its highest stress may be another form's. In RPBE the structure changes abruptly, or the stress dips, just past 30.6% strain and 5.8 GPa, so its highest stress may be another form's. The real crystal is stable. ", "PBEsol": 29.8, "RPBE": 39.4}, {"member": "shear on (1 0 1) along [0 1 0]", "note": "In r²SCAN this structure is unstable, or nearly so, even with no load: its lowest phonon is 0.87i THz at Γ, and its stiffness's least eigenvalue 54 GPa. So the values are those of a crystal that may distort only as far as its cell and symmetry allow. The real crystal is stable. ", "r2SCAN": 15.4, "PBEsol": 17.5, "RPBE": 15.8}]}]}